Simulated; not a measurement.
{"material": "P6₃/mmc LiO(10-10) on I4/mmm Ba₂ZrO₄(001)", "family": "junctions of semiconductors and insulators", "design": {"substrate": "Ba2ZrO4", "film": "LiO", "fit": 1}, "method": "One abrupt interface between two stoichiometric slabs in vacuum, at 0 K, with the film strained to the substrate. Indices are on the axes of each space group's standard setting. Each crystal was relaxed beforehand in r²SCAN+rVV10 in VASP. The learned potential PET-MAD ranked its faces and endings, and with D3 chose the arrangement, and but for magnetic metals and some other magnets set the film's thinning and inner displacements and each slab's far face, which DFT holds as they are. r²SCAN+rVV10 in our DFT code (PAW, 480 eV, dipole correction) relaxed up to 6 Å on each side of the interface, and the same atoms of each slab alone, for up to three pairs of endings. The values are those of the pair with the highest work of separation less the cost of its two cuts, which is the potential's less what the bare slabs gain in DFT. Band edges are those of the unstrained bulk crystals in HSE06, plus any spin–orbit shift from r²SCAN in VASP, lined up by the atoms' potentials in each slab's middle, and followed to the interface along any field there.", "check_against_measurements": {"summary": "The valence offsets were compared with published measurements on 103 pairs, whatever face was measured, and the conduction offsets on 40, many of them derived from measured gaps. They were 0.91 and 0.93 eV off (root mean square). Half of the valence offsets were within 0.38 eV, but 19 missed by over 1 eV, and the worst by 3.9 eV. Sorted afterwards, those with a face that is said to be made neutral by a partly filled plane, or with a warning of a field, did no better than predicting no change, and those with a gap of over 6 eV were about 1.2 eV off. The work and the dipole are unchecked. About a fifth of the library was added after this comparison: most of its magnets, ordered alloys and semimetals, every crystal of over 24 atoms, and those with Pr, Nd or a noble gas.", "properties": {"valence offset": {"bar": "missed, with a mean error in a change of 0.92 eV, against a bar of 0.35 and 1.76 for predicting no change", "least_change_taken_as_resolved": "0.95 eV"}, "conduction offset": {"bar": "missed, with a mean error in a change of 0.70 eV, against a bar of 0.35 and 1.42 for predicting no change", "least_change_taken_as_resolved": "0.95 eV"}}}, "known_limit": "Our DFT code often warns that a k-mesh, which is shifted off Γ, lacks the crystal's symmetry. For 107 bulk crystals with that warning, the HSE06 gaps were within 0.1 eV of VASP's. Its effect on the slabs is untested.", "warnings": ["Nothing tests how far the two crystals would react in time, or whether this interface could be grown. Other faces, endings or oxygen contents can give very different values."], "caution": "Some of these results are doubtful; see the notes after them.", "substrate": {"formula": "Ba2ZrO4", "space_group": "I4/mmm", "lattice_lengths_A": [4.182, 4.182, 13.431], "face": "(001)", "cells_in_the_ending": 1, "outer_planes_before_relaxing": "BaO, ZrO₂ at 2.1 Å", "on_the_relaxed_bare_face": "each element's outermost atom lies at a depth of 0.0 Å for O, 0.1 Å for Ba and 2.1 Å for Zr", "hse06_gap_eV": 4.61, "r2scan_rvv10_gap_without_spin_orbit_coupling_eV": 3.61, "spin_orbit_coupling_included": true, "bare_ionisation_energy_eV": 4.76, "bare_electron_affinity_eV": 0.15}, "film": {"formula": "LiO", "space_group": "P6_3/mmc", "lattice_lengths_A": [3.1, 3.1, 7.562], "face": "(10-10)", "cells_in_the_ending": 1, "outer_planes_before_relaxing": "Li, O₂ at 0.9 Å, Li₂ at 1.8 Å, LiO₂ at 2.7 Å", "on_the_relaxed_bare_face": "each element's outermost atom lies at a depth of 0.0 Å for Li and 0.7 Å for O", "note": "The lattice lengths are the unstrained crystal's, and the bare levels the strained film's.", "hse06_gap_eV": 4.36, "r2scan_rvv10_gap_without_spin_orbit_coupling_eV": 2.72, "spin_orbit_coupling_included": false, "bare_ionisation_energy_eV": 4.74, "bare_electron_affinity_eV": 0.38}, "fit": "3 cells of LiO(10-10) on 4 of Ba₂ZrO₄(001), with [1-21-3] along [010], in 69.9 Å² and 228 atoms; the film is strained by +4.0% and −4.4% in the plane and +0.0% along its normal", "values": {"valence_offset_eV": -0.5, "conduction_offset_eV": -0.74, "work_of_separation_J_per_m2": 0.74, "shortest_distance_across_A": 1.78, "interface_dipole_eV": -0.52, "alignment": "staggered (type II), with the lower conduction edge in LiO and the higher valence edge in Ba₂ZrO₄"}, "standard_errors": {}, "definitions": {"valence_offset_eV": "The film's valence edge less the substrate's.", "conduction_offset_eV": "The film's conduction edge less the substrate's.", "work_of_separation_J_per_m2": "The energy to part the interface into two relaxed slabs, with the film still strained.", "shortest_distance_across_A": "The shortest distance between an atom of the substrate and one of the film.", "interface_dipole_eV": "How far joining raises the film's levels against the substrate's, from where a common vacuum level puts them."}, "search": ["the learned potential PET-MAD, with D3's dispersion, relaxed 32 placings, and has a work of separation of 0.92 J/m² for this one", "Ba₂ZrO₄ ends, before relaxing and in one cell of its face, in BaO, ZrO₂ at 2.1 Å", "LiO ends, before relaxing and in one cell of its face, in Li, O₂ at 0.9 Å, Li₂ at 1.8 Å, LiO₂ at 2.7 Å"], "other_endings": [], "bonding": "shortest distance across 1.78 Å (Li–O, the film's atom first); contacts within 1.17 times their covalent radii and 0.7 Å of both atoms' shortest: Li–O 4.3 per nm² at 1.78–1.81 Å, O–Ba 10.0 per nm² at 2.78–3.23 Å, Li–Ba 4.3 per nm² at 3.48–3.70 Å", "structure": {"cell_A": [[-8.363, 0.0, 0.0], [-4.182, -8.363, 0.0], [0.0, 0.0, 50.4]], "symbols": "O Ba Zr O O Ba O O Ba Zr O O Ba O O Ba Zr O O Ba O O Ba Zr O O Ba O O Ba Zr O O Ba O O Ba Zr O O Ba O O Ba Zr O O Ba O O Ba Zr O O Ba O O Ba Zr O O Ba O O Ba Zr O O Ba O O Ba Zr O O Ba O O Ba Zr O O Ba O Li O O Li Li Li O O Li O O Li Li Li O O Li O O Li Li Li O O Li O O Li Li Li O O Li O O Li Li Li O O Li O O Li Li O O Li Li O O Li Li Li O O Li O O Li Li Li O O Li O O Li Li Li O O Li O O Li Li Li O O Li O O Li Li Li O O Li O O Li Li O O Li Li O O Li Li Li O O Li O O Li Li Li O O Li O O Li Li Li O O Li O O Li Li Li O O Li O O Li Li Li O O Li O O Li Li O O Li", "substrate_atoms": 84, "positions_from_the_learned_potential_A": [[-8.37, -4.18, 7.25], [-6.27, -2.09, 7.37], [-8.37, -4.18, 9.32], [-6.28, -4.18, 9.32], [-8.37, -2.09, 9.32], [-6.28, -2.09, 11.32], [-8.37, -4.17, 11.47], [-6.27, -2.09, 13.93], [-8.36, -4.18, 14.06], [-6.27, -2.09, 16.05], [-8.36, -2.09, 16.05], [-6.27, -4.18, 16.05], [-8.36, -4.18, 18.03], [-6.27, -2.09, 18.17], [-8.4, -4.25, 20.59], [-6.24, -2.07, 20.79], [-8.35, -4.19, 22.72], [-6.26, -4.18, 22.64], [-8.37, -2.08, 22.63], [-6.19, -2.23, 24.75], [-8.23, -4.0, 24.74], [-4.19, -4.18, 7.25], [-2.09, -2.09, 7.37], [-4.18, -4.18, 9.32], [-2.1, -4.18, 9.32], [-4.19, -2.09, 9.32], [-2.09, -2.09, 11.32], [-4.19, -4.17, 11.47], [-2.09, -2.09, 13.93], [-4.18, -4.18, 14.06], [-2.09, -2.09, 16.05], [-4.18, -2.09, 16.05], [-2.09, -4.18, 16.05], [-4.18, -4.18, 18.03], [-2.09, -2.09, 18.17], [-4.12, -4.15, 20.61], [-2.11, -2.11, 20.78], [-4.16, -4.2, 22.76], [-10.44, -4.18, 22.8], [-4.16, -2.09, 22.8], [-2.04, -2.07, 24.72], [-4.29, -4.26, 24.82], [-8.37, -8.36, 7.25], [-6.27, -6.27, 7.37], [-8.37, -8.36, 9.32], [-2.1, -0.0, 9.32], [-8.37, -6.27, 9.32], [-6.28, -6.27, 11.32], [-8.37, -8.36, 11.47], [-6.27, -6.27, 13.93], [-4.18, 0.0, 14.06], [-6.27, -6.27, 16.05], [-8.36, -6.27, 16.05], [-2.09, 0.0, 16.05], [-4.18, 0.0, 18.03], [-6.27, -6.27, 18.17], [-8.48, -8.36, 20.67], [-6.27, -6.27, 20.79], [-8.35, -8.36, 22.81], [-2.09, -0.02, 22.58], [-8.32, -6.28, 22.84], [-6.26, -6.25, 24.77], [-3.9, -0.04, 24.91], [-4.19, -8.36, 7.25], [-10.45, -6.27, 7.37], [-4.18, -8.36, 9.32], [-6.28, -0.0, 9.32], [-4.19, -6.27, 9.32], [-10.46, -6.27, 11.32], [-4.19, -8.36, 11.47], [-10.45, -6.27, 13.93], [0.0, 0.0, 14.06], [-10.45, -6.27, 16.05], [-4.18, -6.27, 16.05], [-6.27, 0.0, 16.05], [0.0, 0.0, 18.03], [-10.45, -6.27, 18.17], [-12.42, -8.32, 20.6], [-10.44, -6.29, 20.79], [-8.35, -0.0, 22.73], [-6.26, -0.02, 22.96], [-4.19, -6.28, 22.72], [-10.53, -6.21, 24.96], [-0.3, -0.01, 24.77], [-5.66, -6.28, 43.15], [-4.26, -5.22, 42.44], [-5.66, -4.56, 42.44], [-8.84, -8.36, 41.45], [-3.89, -7.01, 41.45], [-6.36, -7.68, 40.65], [-7.75, -0.42, 40.68], [-6.35, -1.01, 40.68], [-10.54, -7.68, 39.79], [-4.97, -6.6, 39.78], [-6.35, -5.97, 39.78], [-5.35, -1.41, 38.88], [-0.41, -0.01, 38.88], [-5.66, -6.29, 38.0], [-11.23, -7.34, 37.97], [-9.86, -8.02, 37.97], [-9.84, -6.29, 37.08], [-4.28, -5.23, 37.12], [-5.65, -4.55, 37.11], [-4.62, -0.02, 36.2], [-3.92, -6.98, 36.2], [-6.36, -7.68, 35.32], [-7.74, -0.37, 35.28], [-6.37, -1.05, 35.29], [-10.54, -7.68, 34.4], [-4.98, -6.63, 34.43], [-6.35, -5.95, 34.43], [-5.32, -1.41, 33.51], [-0.44, -0.01, 33.52], [-5.66, -6.29, 32.63], [-11.23, -7.34, 32.6], [-9.86, -8.02, 32.6], [-9.85, -6.28, 31.74], [-4.26, -5.19, 31.76], [-5.66, -4.56, 31.76], [-4.64, -0.0, 30.84], [-3.91, -6.96, 30.85], [-6.32, -7.67, 29.99], [-7.8, -0.45, 29.97], [-6.42, -1.07, 29.89], [-10.59, -7.71, 29.01], [-4.96, -6.54, 29.12], [-6.33, -5.92, 29.17], [-7.88, -6.79, 28.56], [-3.18, -5.6, 28.2], [-11.52, -7.44, 27.39], [-10.39, -8.36, 26.95], [-8.62, -7.9, 26.58], [-2.87, -0.71, 43.15], [-5.66, -8.01, 42.44], [-7.05, -7.35, 42.44], [-6.06, -2.79, 41.45], [-1.1, -1.43, 41.45], [-3.57, -2.1, 40.65], [-9.15, -3.2, 40.68], [-7.75, -3.79, 40.68], [-7.76, -2.1, 39.79], [-2.18, -1.03, 39.78], [-3.57, -0.4, 39.78], [-6.74, -4.2, 38.88], [-1.81, -2.8, 38.88], [-2.88, -0.71, 38.0], [-8.44, -1.76, 37.97], [-7.07, -2.44, 37.97], [-7.06, -0.71, 37.08], [-5.68, -8.02, 37.12], [-7.04, -7.34, 37.11], [-6.02, -2.8, 36.2], [-1.13, -1.41, 36.2], [-3.57, -2.1, 35.32], [-9.13, -3.16, 35.28], [-7.77, -3.84, 35.29], [-7.75, -2.1, 34.4], [-2.19, -1.05, 34.43], [-3.56, -0.37, 34.43], [-6.71, -4.2, 33.51], [-1.83, -2.8, 33.52], [-2.88, -0.71, 32.63], [-8.44, -1.76, 32.6], [-7.07, -2.44, 32.6], [-7.07, -0.71, 31.73], [-5.66, -7.99, 31.75], [-7.06, -7.37, 31.74], [-5.95, -2.78, 30.87], [-1.16, -1.42, 30.88], [-3.6, -2.01, 29.83], [-9.2, -3.23, 29.96], [-7.82, -3.89, 29.93], [-7.84, -2.17, 29.07], [-2.18, -0.92, 28.95], [-3.58, -0.3, 28.87], [-5.66, -1.58, 28.15], [-4.68, -8.27, 28.41], [-8.52, -2.04, 27.25], [-7.16, -2.72, 27.32], [-7.96, -0.45, 26.34], [-4.26, -3.49, 43.15], [-2.87, -2.43, 42.44], [-4.26, -1.77, 42.44], [-7.45, -5.57, 41.45], [-2.49, -4.22, 41.45], [-4.97, -4.89, 40.65], [-10.54, -5.99, 40.68], [-9.14, -6.58, 40.68], [-9.15, -4.89, 39.79], [-3.57, -3.81, 39.78], [-4.96, -3.19, 39.78], [-8.14, -6.99, 38.88], [-3.2, -5.58, 38.88], [-4.27, -3.5, 38.0], [-9.83, -4.55, 37.97], [-8.46, -5.23, 37.97], [-8.45, -3.5, 37.08], [-2.89, -2.44, 37.12], [-4.26, -1.76, 37.11], [-7.41, -5.59, 36.2], [-2.53, -4.2, 36.2], [-4.97, -4.89, 35.32], [-10.53, -5.94, 35.28], [-9.16, -6.63, 35.29], [-9.15, -4.89, 34.4], [-3.59, -3.84, 34.43], [-4.95, -3.16, 34.43], [-8.11, -6.99, 33.51], [-3.23, -5.59, 33.52], [-4.27, -3.5, 32.63], [-9.83, -4.55, 32.6], [-8.46, -5.23, 32.6], [-8.46, -3.5, 31.73], [-2.88, -2.39, 31.7], [-4.27, -1.78, 31.69], [-7.33, -5.56, 30.92], [-2.54, -4.16, 30.84], [-4.86, -4.85, 29.97], [-10.59, -6.01, 29.97], [-9.21, -6.66, 29.95], [-9.24, -4.95, 29.09], [-3.52, -3.76, 28.99], [-4.93, -3.19, 29.01], [-6.51, -4.19, 28.38], [-1.83, -2.73, 28.33], [-9.77, -5.01, 27.29], [-8.55, -5.89, 27.05], [-8.39, -3.99, 26.53]], "relaxed_positions_A": [[-8.37, -4.18, 7.25], [-6.27, -2.09, 7.37], [-8.37, -4.18, 9.32], [-6.28, -4.18, 9.32], [-8.37, -2.09, 9.32], [-6.28, -2.09, 11.32], [-8.37, -4.17, 11.47], [-6.27, -2.09, 13.93], [-8.36, -4.18, 14.06], [-6.27, -2.09, 16.05], [-8.36, -2.09, 16.05], [-6.27, -4.18, 16.05], [-8.36, -4.18, 18.03], [-6.27, -2.09, 18.17], [-8.4, -4.22, 20.62], [-6.25, -2.06, 20.78], [-8.36, -4.17, 22.74], [-6.26, -4.17, 22.69], [-8.36, -2.07, 22.69], [-6.2, -2.23, 24.75], [-8.26, -4.03, 24.78], [-4.19, -4.18, 7.25], [-2.09, -2.09, 7.37], [-4.18, -4.18, 9.32], [-2.1, -4.18, 9.32], [-4.19, -2.09, 9.32], [-2.09, -2.09, 11.32], [-4.19, -4.17, 11.47], [-2.09, -2.09, 13.93], [-4.18, -4.18, 14.06], [-2.09, -2.09, 16.05], [-4.18, -2.09, 16.05], [-2.09, -4.18, 16.05], [-4.18, -4.18, 18.03], [-2.09, -2.09, 18.17], [-4.13, -4.14, 20.64], [-2.1, -2.09, 20.78], [-4.17, -4.18, 22.76], [-10.45, -4.17, 22.82], [-4.17, -2.07, 22.81], [-2.05, -2.04, 24.75], [-4.26, -4.21, 24.84], [-8.37, -8.36, 7.25], [-6.27, -6.27, 7.37], [-8.37, -8.36, 9.32], [-2.1, -0.0, 9.32], [-8.37, -6.27, 9.32], [-6.28, -6.27, 11.32], [-8.37, -8.36, 11.47], [-6.27, -6.27, 13.93], [-4.18, 0.0, 14.06], [-6.27, -6.27, 16.05], [-8.36, -6.27, 16.05], [-2.09, 0.0, 16.05], [-4.18, 0.0, 18.03], [-6.27, -6.27, 18.17], [-8.46, -8.34, 20.7], [-6.27, -6.26, 20.78], [-8.36, -8.34, 22.82], [-2.09, 0.01, 22.64], [-8.34, -6.26, 22.85], [-6.25, -6.25, 24.75], [-3.92, -0.01, 24.94], [-4.19, -8.36, 7.25], [-10.45, -6.27, 7.37], [-4.18, -8.36, 9.32], [-6.28, -0.0, 9.32], [-4.19, -6.27, 9.32], [-10.46, -6.27, 11.32], [-4.19, -8.36, 11.47], [-10.45, -6.27, 13.93], [0.0, 0.0, 14.06], [-10.45, -6.27, 16.05], [-4.18, -6.27, 16.05], [-6.27, 0.0, 16.05], [0.0, 0.0, 18.03], [-10.45, -6.27, 18.17], [-12.44, -8.32, 20.64], [-10.45, -6.27, 20.79], [-8.35, 0.01, 22.75], [-6.26, 0.0, 22.96], [-4.19, -6.26, 22.77], [-10.57, -6.14, 24.95], [-0.25, 0.0, 24.82], [-5.69, -6.36, 43.28], [-4.29, -5.29, 42.56], [-5.69, -4.64, 42.57], [-8.87, -8.44, 41.58], [-3.92, -7.08, 41.58], [-6.39, -7.76, 40.78], [-7.78, -0.49, 40.81], [-6.38, -1.08, 40.81], [-10.57, -7.75, 39.91], [-5.0, -6.68, 39.91], [-6.38, -6.05, 39.9], [-5.38, -1.49, 39.0], [-0.44, -0.09, 39.01], [-5.69, -6.36, 38.13], [-11.25, -7.41, 38.1], [-9.89, -8.1, 38.1], [-9.87, -6.36, 37.21], [-4.31, -5.31, 37.24], [-5.68, -4.63, 37.24], [-4.65, -0.09, 36.32], [-3.95, -7.06, 36.33], [-6.39, -7.75, 35.44], [-7.77, -0.45, 35.41], [-6.4, -1.13, 35.41], [-10.57, -7.75, 34.52], [-5.01, -6.7, 34.56], [-6.37, -6.02, 34.55], [-5.35, -1.49, 33.64], [-0.46, -0.09, 33.64], [-5.69, -6.36, 32.76], [-11.25, -7.41, 32.73], [-9.89, -8.1, 32.73], [-9.88, -6.36, 31.85], [-4.3, -5.27, 31.87], [-5.69, -4.64, 31.87], [-4.67, -0.1, 30.94], [-3.92, -7.04, 30.94], [-6.35, -7.76, 30.09], [-7.83, -0.52, 30.09], [-6.44, -1.13, 30.0], [-10.59, -7.77, 29.08], [-5.0, -6.63, 29.2], [-6.37, -6.0, 29.25], [-7.94, -6.89, 28.66], [-3.2, -5.64, 28.25], [-11.56, -7.47, 27.49], [-10.39, -8.34, 27.07], [-8.7, -7.82, 26.55], [-2.9, -0.78, 43.28], [-5.69, -8.08, 42.56], [-7.08, -7.42, 42.57], [-6.08, -2.86, 41.58], [-1.13, -1.51, 41.58], [-3.6, -2.18, 40.78], [-9.18, -3.28, 40.81], [-7.77, -3.87, 40.81], [-7.78, -2.18, 39.91], [-2.21, -1.1, 39.91], [-3.59, -0.47, 39.9], [-6.77, -4.28, 39.0], [-1.83, -2.87, 39.01], [-2.9, -0.79, 38.13], [-8.47, -1.84, 38.1], [-7.1, -2.52, 38.1], [-7.08, -0.79, 37.21], [-5.7, -8.1, 37.24], [-7.07, -7.42, 37.24], [-6.04, -2.88, 36.32], [-1.16, -1.48, 36.33], [-3.6, -2.18, 35.44], [-9.16, -3.23, 35.41], [-7.79, -3.91, 35.41], [-7.78, -2.18, 34.52], [-2.22, -1.13, 34.56], [-3.59, -0.45, 34.55], [-6.74, -4.27, 33.64], [-1.86, -2.88, 33.64], [-2.9, -0.79, 32.76], [-8.47, -1.84, 32.73], [-7.1, -2.52, 32.73], [-7.1, -0.78, 31.84], [-5.7, -8.07, 31.87], [-7.09, -7.45, 31.87], [-5.99, -2.86, 30.96], [-1.19, -1.5, 30.97], [-3.63, -2.11, 29.93], [-9.23, -3.31, 30.05], [-7.85, -3.95, 30.05], [-7.88, -2.23, 29.15], [-2.21, -1.02, 29.06], [-3.59, -0.39, 29.03], [-5.69, -1.63, 28.21], [-4.7, -8.38, 28.48], [-8.54, -2.05, 27.34], [-7.19, -2.74, 27.41], [-7.93, -0.47, 26.39], [-4.29, -3.57, 43.28], [-2.9, -2.51, 42.56], [-4.29, -1.85, 42.57], [-7.48, -5.65, 41.58], [-2.52, -4.3, 41.58], [-4.99, -4.97, 40.78], [-10.57, -6.07, 40.81], [-9.17, -6.66, 40.81], [-9.18, -4.97, 39.91], [-3.6, -3.89, 39.91], [-4.99, -3.26, 39.9], [-8.16, -7.07, 39.0], [-3.23, -5.66, 39.01], [-4.3, -3.57, 38.13], [-9.86, -4.63, 38.1], [-8.49, -5.31, 38.1], [-8.48, -3.57, 37.21], [-2.92, -2.52, 37.24], [-4.28, -1.84, 37.24], [-7.44, -5.67, 36.32], [-2.56, -4.27, 36.33], [-4.99, -4.97, 35.44], [-10.56, -6.02, 35.41], [-9.19, -6.7, 35.41], [-9.18, -4.97, 34.52], [-3.61, -3.91, 34.56], [-4.98, -3.23, 34.55], [-8.13, -7.06, 33.64], [-3.25, -5.67, 33.64], [-4.3, -3.57, 32.76], [-9.86, -4.63, 32.73], [-8.49, -5.31, 32.73], [-8.49, -3.58, 31.84], [-2.91, -2.47, 31.82], [-4.3, -1.86, 31.82], [-7.38, -5.63, 31.02], [-2.55, -4.24, 30.93], [-4.91, -4.94, 30.06], [-10.6, -6.08, 30.07], [-9.23, -6.73, 30.08], [-9.24, -5.03, 29.14], [-3.58, -3.84, 29.1], [-4.98, -3.26, 29.12], [-6.59, -4.25, 28.48], [-1.85, -2.86, 28.35], [-9.88, -4.93, 27.36], [-8.63, -5.79, 27.26], [-8.42, -3.99, 26.57]], "largest_force_eV_per_A": 0.043}, "notes_on_the_results": {"warnings": ["The joined cell has rearranged, moving an atom of Li in LiO by 1.9 Å, and another search could end elsewhere.", "The crystals have begun to react or mix, and the values include that. These atoms have lost at least half of their shortest bonds to their own crystal, and are bonded to the other: 1 Li of LiO (from O to O)."]}, "run_times": ["structure search with the learned potential PET-MAD and D3 (228 atoms): 689 s on 16 vCPUs (Intel Xeon).", "r²SCAN+rVV10 potentials and edges of a bulk crystal in our DFT code, 2 runs (7 to 8 atoms): 4 to 8 s each on 16 vCPUs (AMD EPYC).", "HSE06 band edges of a bulk crystal in our DFT code, 2 runs (7 to 8 atoms): 3 to 9 s each on 16 vCPUs (AMD EPYC).", "r²SCAN+rVV10 relaxation of a slab in our DFT code, 3 runs (84 to 228 atoms): 44 to 665 s each on 16 vCPUs (AMD EPYC).", "r²SCAN+rVV10 single point of a slab in our DFT code, 3 runs (84 to 228 atoms): 64 to 366 s each on 16 vCPUs (AMD EPYC)."]}